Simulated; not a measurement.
{"material": "Fm-3m HoS(100) on Fm-3m HfO₂(110)", "family": "metals on semiconductors and insulators", "design": {"substrate": "HfO2 Fm-3m", "film": "HoS", "fit": 1}, "method": "One abrupt interface between two stoichiometric slabs in vacuum, at 0 K, with the film strained to the substrate. Indices are on the axes of each space group's standard setting. Each crystal was relaxed beforehand in r²SCAN+rVV10 in VASP. The learned potential PET-MAD ranked its faces and endings, and with D3 chose the arrangement, and but for magnetic metals and some other magnets set the film's thinning and inner displacements and each slab's far face, which DFT holds as they are. r²SCAN+rVV10 in our DFT code (PAW, 480 eV, dipole correction) relaxed up to 6 Å on each side of the interface, and the same atoms of each slab alone, for up to three pairs of endings. The values are those of the pair with the highest work of separation less the cost of its two cuts, which is the potential's less what the bare slabs gain in DFT. Band edges are those of the unstrained bulk crystals in HSE06, plus any spin–orbit shift from r²SCAN in VASP, lined up by the atoms' potentials in each slab's middle, and followed to the interface along any field there.", "check_against_measurements": {"summary": "The barriers were compared with published measurements on 249 pairs, whatever face was measured and with a pair's two barriers related by its measured gap, and were 0.45 eV off for electrons and 0.53 for holes (root mean square), with the largest misses on wide gaps. Their differences between two substrates under one metal beat predicting none, though for electrons only narrowly without the gaps of over 5 eV, but those between two metals on one substrate didn't: they were 0.44 eV off against 0.38, though 70% of those measured at 0.2 eV or more had the right sign. The works were compared with those of 62 pairs, mostly from liquid drops on ceramics or glass and then raised by 28% (the median by which the solid metals' calculated surface energies exceed their liquids' measured surface tensions), and were 0.76 J/m² too high on average, most of all on nitrides, SiC and diamond, and their differences were worse than predicting none (1.04 against 0.54 J/m²). The dipole is unchecked. Where two metals' barriers were calculated to differ by 0.65 eV or more, the measured difference was typically a third of that, so a ranking of metals is the calculation's, and may not hold in real contacts. The 25 electron barriers that were calculated at 0.6 eV or less, with 1.5 eV or more for holes, were 0.5 eV too low on average. About a fifth of the library was added after this comparison: most of its magnets, ordered alloys and semimetals, every crystal of over 24 atoms, and those with Pr, Nd or a noble gas. Eleven electron barriers with those metals, seven of them Cr's, were then 0.77 eV off, or 0.43 without Cr on BN, which was 2.2 eV too low. Three more were stopped unfinished.", "properties": {"electron barrier": {"bar": "missed, with an error in a change of substrate of 0.63 eV, against a bar of 0.40 and 1.31 for predicting no change", "least_change_taken_as_resolved": "0.65 eV"}, "hole barrier": {"bar": "missed, with an error in a change of substrate of 0.80 eV, against a bar of 0.40 and 1.71 for predicting no change", "least_change_taken_as_resolved": "0.8 eV"}}, "failed": {"a barrier's change between two metals on one substrate": "an error of 0.44 eV, against a bar of 0.40 and 0.38 for predicting no change", "work of separation": "an error in a change of 1.04 J/m², against a bar of 0.45 and 0.54 for predicting no change"}}, "warnings": ["The 4f electrons of Ho are held in the core, as for a trivalent atom, by pslibrary's PAW files with an added f projector that was set by agreement with VASP.", "Nothing tests how far the two crystals would react in time, or whether this interface could be grown. Other faces, endings or oxygen contents can give very different values."], "caution": "Some of these results are doubtful; see the notes after them.", "substrate": {"formula": "HfO2", "space_group": "Fm-3m", "lattice_lengths_A": [5.038, 5.038, 5.038], "face": "(110)", "cells_in_the_ending": 1, "outer_planes_before_relaxing": "HfO₂, HfO₂ at 1.8 Å", "on_the_relaxed_bare_face": "each element's outermost atom lies at a depth of 0.0 Å for O and 0.3 Å for Hf", "hse06_gap_eV": 5.43, "r2scan_rvv10_gap_without_spin_orbit_coupling_eV": 4.29, "spin_orbit_coupling_included": true, "bare_ionisation_energy_eV": 6.61, "bare_electron_affinity_eV": 1.18}, "film": {"formula": "HoS", "space_group": "Fm-3m", "lattice_lengths_A": [5.457, 5.457, 5.457], "face": "(100)", "cells_in_the_ending": 1, "outer_planes_before_relaxing": "HoS, HoS at 2.7 Å", "on_the_relaxed_bare_face": "each element's outermost atom lies at a depth of 0.0 Å for S and 0.4 Å for Ho", "note": "The lattice lengths are the unstrained crystal's, and the bare levels the strained film's.", "bare_work_function_eV": 2.39}, "fit": "6 cells of HoS(100) on 5 of HfO₂(110), with [01-3] along [1-11], in 89.7 Å² and 225 atoms; the film is strained by +3.2% and −2.7% in the plane and +0.2% along its normal", "values": {"electron_barrier_eV": 0.55, "hole_barrier_eV": 4.88, "work_of_separation_J_per_m2": 1.21, "shortest_distance_across_A": 2.09, "interface_dipole_eV": 0.65}, "standard_errors": {}, "definitions": {"electron_barrier_eV": "The substrate's conduction edge less the Fermi level.", "hole_barrier_eV": "The Fermi level less the substrate's valence edge.", "work_of_separation_J_per_m2": "The energy to part the interface into two relaxed slabs, with the film still strained.", "shortest_distance_across_A": "The shortest distance between an atom of the substrate and one of the film.", "interface_dipole_eV": "How far joining raises the film's levels against the substrate's, from where a common vacuum level puts them."}, "search": ["the learned potential PET-MAD, with D3's dispersion, relaxed 32 placings, and has a work of separation of 1.51 J/m² for this one", "HfO₂ ends, before relaxing and in one cell of its face, in HfO₂, HfO₂ at 1.8 Å", "HoS ends, before relaxing and in one cell of its face, in HoS, HoS at 2.7 Å", "the potential has no spin, and was given Y in place of Ho"], "other_endings": [], "bonding": "shortest distance across 2.09 Å (Ho–O, the film's atom first); contacts within 1.17 times their covalent radii and 0.7 Å of both atoms' shortest: Ho–O 6.7 per nm² at 2.09–2.43 Å, S–Hf 4.5 per nm² at 2.61–3.07 Å, Ho–Hf 1.1 per nm² at 3.34 Å", "structure": {"cell_A": [[-7.125, 5.038, 0.0], [-3.562, -10.076, 0.0], [0.0, 0.0, 46.08]], "symbols": "Hf O O Hf O O Hf O O Hf O O Hf O O Hf O O Hf O O Hf O O Hf O O Hf O O Hf O O Hf O O Hf O O Hf O O Hf O O Hf O O Hf O O Hf O O Hf O O Hf O O Hf O O Hf O O Hf O O Hf O O Hf O O Hf O O Hf O O Hf O O Hf O O Hf O O Hf O O Hf O O Hf O O Hf O O Hf O O Hf O O Hf O O Hf O O Hf O O Hf O O Hf O O Hf O O Hf O O Hf O O Hf O O Hf O O Hf O O Hf O O Hf O O Hf O O Hf O O Hf O O Hf O O Hf O O Hf O O Ho S Ho S Ho S Ho S Ho S Ho S Ho S Ho S Ho S Ho S Ho S Ho S Ho S Ho S Ho S Ho S Ho S Ho S Ho S Ho S Ho S Ho S Ho S Ho S Ho S Ho S Ho S Ho S Ho S Ho S", "substrate_atoms": 165, "positions_from_the_learned_potential_A": [[-3.56, -5.04, 7.3], [-5.34, -3.83, 7.05], [-5.34, -1.21, 7.05], [-5.34, -2.52, 8.7], [-3.56, -1.27, 8.87], [-7.12, -3.78, 8.87], [-7.13, -5.04, 10.73], [-5.34, -3.78, 10.65], [-5.34, -1.25, 10.65], [-5.34, -2.52, 12.44], [-7.12, -1.26, 12.44], [-3.56, -3.78, 12.44], [-7.12, -5.04, 14.22], [-5.34, -3.78, 14.22], [-5.34, -1.26, 14.22], [-5.34, -2.52, 16.0], [-7.12, -1.26, 16.0], [-7.12, -3.78, 16.0], [-7.12, -5.04, 17.78], [-5.34, -3.78, 17.78], [-5.34, -1.26, 17.78], [-5.34, -2.52, 19.56], [-7.12, -1.26, 19.56], [-7.12, -3.78, 19.56], [-7.16, -5.05, 21.24], [-5.51, -3.71, 21.47], [-5.35, -1.18, 21.4], [-5.39, -2.44, 23.11], [-7.27, -1.39, 23.01], [-7.06, -3.73, 23.92], [-6.73, -5.31, 25.11], [-5.02, -4.22, 25.76], [-5.5, -1.28, 24.91], [-3.56, -0.0, 7.3], [-5.34, 1.21, 7.05], [-8.91, -6.25, 7.05], [-5.34, 2.52, 8.7], [-7.12, -6.31, 8.87], [-7.12, 1.26, 8.87], [-7.13, 0.0, 10.73], [-5.34, 1.26, 10.65], [-8.91, -6.29, 10.65], [-5.34, 2.52, 12.44], [-7.12, 3.78, 12.44], [-3.56, 1.26, 12.44], [-7.12, 0.0, 14.22], [-5.34, 1.26, 14.22], [-5.34, 3.78, 14.22], [-5.34, 2.52, 16.0], [-7.12, 3.78, 16.0], [-7.12, 1.26, 16.0], [-7.12, 0.0, 17.78], [-5.34, 1.26, 17.78], [-5.34, 3.78, 17.78], [-5.34, 2.52, 19.56], [-7.12, 3.78, 19.56], [-7.12, 1.26, 19.56], [-7.18, -0.04, 21.23], [-5.22, 1.32, 21.41], [-8.93, -6.22, 21.38], [-5.26, 2.43, 23.09], [-6.92, 3.57, 23.51], [-7.21, 1.19, 22.96], [-7.11, -0.02, 24.56], [-5.44, 1.26, 24.74], [-8.69, -5.78, 25.6], [-7.12, -0.0, 7.3], [-1.78, -3.83, 7.05], [-1.78, -1.21, 7.05], [-1.78, -2.52, 8.7], [-7.12, 3.76, 8.87], [-3.56, -3.78, 8.87], [-3.56, -5.04, 10.73], [-1.78, -3.78, 10.65], [-1.78, -1.25, 10.65], [-1.78, -2.52, 12.44], [-3.56, -1.26, 12.44], [-7.12, 1.26, 12.44], [-3.56, -5.04, 14.22], [-1.78, -3.78, 14.22], [-1.78, -1.26, 14.22], [-1.78, -2.52, 16.0], [-3.56, -1.26, 16.0], [-3.56, -3.78, 16.0], [-3.56, -5.04, 17.78], [-1.78, -3.78, 17.78], [-1.78, -1.26, 17.78], [-1.78, -2.52, 19.56], [-3.56, -1.26, 19.56], [-3.56, -3.78, 19.56], [-3.49, -5.02, 21.28], [-1.96, -3.58, 21.43], [-1.64, -1.12, 21.54], [-1.74, -2.46, 23.24], [-3.58, -1.37, 23.12], [-3.71, -3.86, 23.32], [-3.43, -5.14, 24.83], [-1.65, -3.69, 25.04], [-1.83, -1.11, 25.06], [-7.12, 5.03, 7.3], [-1.78, 1.21, 7.05], [-5.34, -6.25, 7.05], [-5.34, -7.56, 8.7], [-3.56, -6.31, 8.87], [-3.56, 1.26, 8.87], [-3.56, 0.0, 10.73], [-5.34, -8.81, 10.65], [-5.34, -6.29, 10.65], [-5.34, -7.56, 12.44], [-7.12, -6.3, 12.44], [-3.56, -8.82, 12.44], [-3.56, 0.0, 14.22], [-1.78, 1.26, 14.22], [-5.34, -6.3, 14.22], [-5.34, -7.56, 16.0], [-7.12, -6.3, 16.0], [-3.56, 1.26, 16.0], [-3.56, 0.0, 17.78], [-1.78, 1.26, 17.78], [-5.34, -6.3, 17.78], [-5.34, -7.56, 19.56], [-7.12, -6.3, 19.56], [-3.56, 1.26, 19.56], [-3.5, 0.01, 21.29], [-5.31, -8.74, 21.3], [-5.35, -6.22, 21.44], [-5.29, -7.5, 23.03], [-7.16, -6.31, 23.28], [-3.34, 1.19, 23.21], [-3.76, -0.05, 24.8], [-2.89, 1.19, 25.97], [-5.09, -6.52, 24.83], [-7.12, -5.04, 7.3], [-8.91, -3.83, 7.05], [-8.91, -1.21, 7.05], [-8.9, -2.52, 8.7], [-7.12, -1.27, 8.87], [-3.56, -8.81, 8.87], [-0.0, 0.0, 10.73], [-8.91, -3.78, 10.65], [-8.91, -1.25, 10.65], [-8.91, -2.52, 12.44], [-3.56, -6.3, 12.44], [-7.12, -3.78, 12.44], [-3.56, -10.08, 14.22], [-8.91, -3.78, 14.22], [-8.91, -1.26, 14.22], [-8.91, -2.52, 16.0], [-3.56, -6.3, 16.0], [-3.56, -8.82, 16.0], [0.0, 0.0, 17.78], [-8.91, -3.78, 17.78], [-8.91, -1.26, 17.78], [-8.91, -2.52, 19.56], [-3.56, -6.3, 19.56], [-3.56, -8.82, 19.56], [-10.65, -4.97, 21.28], [-8.81, -3.67, 21.62], [-8.91, -1.04, 21.13], [-8.96, -2.71, 23.62], [-3.34, -6.41, 23.09], [-3.74, -9.02, 23.29], [-7.06, 4.92, 25.07], [-9.89, -3.32, 25.45], [-8.75, -1.18, 25.08], [-6.84, -0.77, 38.72], [-2.39, -4.97, 39.03], [-2.39, -4.97, 36.16], [-6.85, -0.77, 36.09], [-6.85, -0.77, 33.37], [-2.39, -4.97, 33.37], [-2.38, -4.99, 30.63], [-6.86, -0.77, 30.67], [-6.82, -0.84, 28.06], [-2.42, -5.0, 27.81], [-8.63, -5.81, 38.72], [-0.61, 0.07, 39.03], [-0.61, 0.07, 36.16], [-8.63, -5.81, 36.09], [-8.63, -5.81, 33.37], [-0.61, 0.07, 33.37], [-0.59, 0.05, 30.63], [-8.64, -5.81, 30.65], [-8.62, -5.89, 27.95], [-0.58, -0.06, 27.74], [-3.28, -7.49, 38.72], [-5.96, -6.65, 39.03], [-5.96, -6.65, 36.16], [-3.28, -7.49, 36.09], [-3.28, -7.49, 33.37], [-5.96, -6.65, 33.37], [-5.97, -6.62, 30.64], [-3.29, -7.5, 30.47], [-3.16, -7.6, 27.55], [-5.92, -6.55, 27.83], [-5.06, -4.13, 38.72], [-7.74, -3.29, 39.03], [-7.74, -3.29, 36.16], [-5.07, -4.13, 36.09], [-5.07, -4.13, 33.37], [-7.74, -3.29, 33.37], [-7.73, -3.3, 30.6], [-5.04, -4.12, 30.66], [-5.03, -4.04, 27.96], [-7.68, -3.36, 27.76], [-1.5, -2.45, 38.72], [-4.18, -1.61, 39.03], [-4.17, -1.61, 36.16], [-1.5, -2.45, 36.09], [-1.5, -2.45, 33.37], [-4.18, -1.61, 33.37], [-4.19, -1.58, 30.63], [-1.51, -2.45, 30.51], [-1.61, -2.52, 26.99], [-4.08, -1.53, 27.75], [-3.28, 0.91, 38.72], [-5.96, 1.75, 39.03], [-5.96, 1.75, 36.16], [-3.28, 0.91, 36.09], [-3.28, 0.91, 33.37], [-5.96, 1.75, 33.37], [-5.97, 1.73, 30.62], [-3.26, 0.92, 30.68], [-3.33, 1.03, 27.99], [-6.1, 1.71, 27.79]], "relaxed_positions_A": [[-3.56, -5.04, 7.3], [-5.34, -3.83, 7.05], [-5.34, -1.21, 7.05], [-5.34, -2.52, 8.7], [-3.56, -1.27, 8.87], [-7.12, -3.78, 8.87], [-7.13, -5.04, 10.73], [-5.34, -3.78, 10.65], [-5.34, -1.25, 10.65], [-5.34, -2.52, 12.44], [-7.12, -1.26, 12.44], [-3.56, -3.78, 12.44], [-7.12, -5.04, 14.22], [-5.34, -3.78, 14.22], [-5.34, -1.26, 14.22], [-5.34, -2.52, 16.0], [-7.12, -1.26, 16.0], [-7.12, -3.78, 16.0], [-7.12, -5.04, 17.78], [-5.34, -3.78, 17.78], [-5.34, -1.26, 17.78], [-5.34, -2.52, 19.56], [-7.12, -1.26, 19.56], [-7.12, -3.78, 19.56], [-7.16, -5.03, 21.32], [-5.52, -3.65, 21.36], [-5.33, -1.13, 21.37], [-5.41, -2.44, 23.1], [-7.28, -1.4, 22.94], [-7.05, -3.78, 23.76], [-6.68, -5.26, 25.1], [-5.01, -4.13, 25.67], [-5.5, -1.29, 24.83], [-3.56, -0.0, 7.3], [-5.34, 1.21, 7.05], [-8.91, -6.25, 7.05], [-5.34, 2.52, 8.7], [-7.12, -6.31, 8.87], [-7.12, 1.26, 8.87], [-7.13, 0.0, 10.73], [-5.34, 1.26, 10.65], [-8.91, -6.29, 10.65], [-5.34, 2.52, 12.44], [-7.12, 3.78, 12.44], [-3.56, 1.26, 12.44], [-7.12, 0.0, 14.22], [-5.34, 1.26, 14.22], [-5.34, 3.78, 14.22], [-5.34, 2.52, 16.0], [-7.12, 3.78, 16.0], [-7.12, 1.26, 16.0], [-7.12, 0.0, 17.78], [-5.34, 1.26, 17.78], [-5.34, 3.78, 17.78], [-5.34, 2.52, 19.56], [-7.12, 3.78, 19.56], [-7.12, 1.26, 19.56], [-7.18, -0.04, 21.3], [-5.19, 1.38, 21.39], [-8.92, -6.18, 21.31], [-5.24, 2.44, 23.13], [-6.86, 3.67, 23.43], [-7.17, 1.24, 22.95], [-7.07, 0.01, 24.64], [-5.38, 1.27, 24.73], [-8.62, -5.71, 25.53], [-7.12, -0.0, 7.3], [-1.78, -3.83, 7.05], [-1.78, -1.21, 7.05], [-1.78, -2.52, 8.7], [-7.12, 3.76, 8.87], [-3.56, -3.78, 8.87], [-3.56, -5.04, 10.73], [-1.78, -3.78, 10.65], [-1.78, -1.25, 10.65], [-1.78, -2.52, 12.44], [-3.56, -1.26, 12.44], [-7.12, 1.26, 12.44], [-3.56, -5.04, 14.22], [-1.78, -3.78, 14.22], [-1.78, -1.26, 14.22], [-1.78, -2.52, 16.0], [-3.56, -1.26, 16.0], [-3.56, -3.78, 16.0], [-3.56, -5.04, 17.78], [-1.78, -3.78, 17.78], [-1.78, -1.26, 17.78], [-1.78, -2.52, 19.56], [-3.56, -1.26, 19.56], [-3.56, -3.78, 19.56], [-3.52, -4.99, 21.36], [-1.98, -3.53, 21.44], [-1.63, -1.07, 21.47], [-1.61, -2.36, 23.24], [-3.55, -1.43, 23.08], [-3.91, -3.99, 23.23], [-3.42, -5.12, 24.81], [-1.79, -3.64, 24.89], [-1.78, -1.05, 24.95], [-7.12, 5.03, 7.3], [-1.78, 1.21, 7.05], [-5.34, -6.25, 7.05], [-5.34, -7.56, 8.7], [-3.56, -6.31, 8.87], [-3.56, 1.26, 8.87], [-3.56, 0.0, 10.73], [-5.34, -8.81, 10.65], [-5.34, -6.29, 10.65], [-5.34, -7.56, 12.44], [-7.12, -6.3, 12.44], [-3.56, -8.82, 12.44], [-3.56, 0.0, 14.22], [-1.78, 1.26, 14.22], [-5.34, -6.3, 14.22], [-5.34, -7.56, 16.0], [-7.12, -6.3, 16.0], [-3.56, 1.26, 16.0], [-3.56, 0.0, 17.78], [-1.78, 1.26, 17.78], [-5.34, -6.3, 17.78], [-5.34, -7.56, 19.56], [-7.12, -6.3, 19.56], [-3.56, 1.26, 19.56], [-3.49, 0.01, 21.36], [-5.3, -8.69, 21.27], [-5.37, -6.18, 21.42], [-5.27, -7.5, 23.04], [-7.16, -6.34, 23.23], [-3.31, 1.13, 23.17], [-3.7, -0.09, 24.84], [-2.79, 1.26, 25.83], [-5.08, -6.46, 24.77], [-7.12, -5.04, 7.3], [-8.91, -3.83, 7.05], [-8.91, -1.21, 7.05], [-8.9, -2.52, 8.7], [-7.12, -1.27, 8.87], [-3.56, -8.81, 8.87], [-0.0, 0.0, 10.73], [-8.91, -3.78, 10.65], [-8.91, -1.25, 10.65], [-8.91, -2.52, 12.44], [-3.56, -6.3, 12.44], [-7.12, -3.78, 12.44], [-3.56, -10.08, 14.22], [-8.91, -3.78, 14.22], [-8.91, -1.26, 14.22], [-8.91, -2.52, 16.0], [-3.56, -6.3, 16.0], [-3.56, -8.82, 16.0], [0.0, 0.0, 17.78], [-8.91, -3.78, 17.78], [-8.91, -1.26, 17.78], [-8.91, -2.52, 19.56], [-3.56, -6.3, 19.56], [-3.56, -8.82, 19.56], [-10.62, -4.94, 21.36], [-8.83, -3.62, 21.55], [-8.92, -0.96, 21.04], [-8.96, -2.69, 23.65], [-3.33, -6.43, 23.0], [-3.75, -8.99, 23.26], [-6.99, 4.97, 25.15], [-9.94, -3.21, 25.44], [-8.75, -1.14, 24.96], [-6.78, -0.67, 38.58], [-2.33, -4.87, 38.9], [-2.33, -4.87, 36.03], [-6.78, -0.67, 35.95], [-6.78, -0.67, 33.24], [-2.33, -4.87, 33.24], [-2.31, -4.9, 30.45], [-6.8, -0.66, 30.54], [-6.76, -0.68, 27.9], [-2.38, -4.94, 27.69], [-8.56, -5.71, 38.58], [-0.55, 0.17, 38.9], [-0.55, 0.17, 36.03], [-8.56, -5.71, 35.95], [-8.56, -5.71, 33.24], [-0.55, 0.17, 33.24], [-0.48, 0.17, 30.45], [-8.54, -5.72, 30.56], [-8.54, -5.76, 27.86], [-0.53, -0.04, 27.68], [-3.22, -7.39, 38.58], [-5.89, -6.54, 38.9], [-5.89, -6.55, 36.03], [-3.22, -7.38, 35.95], [-3.22, -7.38, 33.24], [-5.89, -6.55, 33.24], [-5.89, -6.51, 30.48], [-3.21, -7.39, 30.47], [-3.11, -7.6, 27.62], [-5.82, -6.46, 27.74], [-5.0, -4.03, 38.58], [-7.67, -3.19, 38.9], [-7.67, -3.19, 36.03], [-5.0, -4.03, 35.95], [-5.0, -4.03, 33.24], [-7.67, -3.19, 33.24], [-7.67, -3.18, 30.45], [-4.98, -4.01, 30.55], [-4.96, -3.94, 27.85], [-7.59, -3.23, 27.64], [-1.43, -2.35, 38.58], [-4.11, -1.51, 38.9], [-4.11, -1.51, 36.03], [-1.44, -2.35, 35.95], [-1.44, -2.35, 33.24], [-4.11, -1.51, 33.24], [-4.13, -1.48, 30.45], [-1.45, -2.35, 30.45], [-1.43, -2.55, 26.84], [-3.98, -1.44, 27.57], [-3.22, 1.01, 38.58], [-5.89, 1.85, 38.9], [-5.89, 1.85, 36.03], [-3.22, 1.01, 35.95], [-3.22, 1.01, 33.24], [-5.89, 1.85, 33.24], [-5.89, 1.83, 30.49], [-3.18, 1.02, 30.57], [-3.16, 1.11, 27.88], [-5.87, 1.83, 27.79]], "largest_force_eV_per_A": 0.026}, "notes_on_the_results": {"known_limit": "Against measurements of liquid metals on crystals with a gap, this method's works of separation did worse than predicting no change. They are those of ideal, clean faces, and can be many times the measured ones, above all on diamond, SiC and nitrides. Where our DFT code holds a lanthanide's 4f shell in the core, it uses pslibrary's PAW files with an added f projector. That projector was set by agreement with VASP, so a repeat in VASP isn't wholly independent. Our DFT code often warns that a k-mesh, which is shifted off Γ, lacks the crystal's symmetry. For 107 bulk crystals with that warning, the HSE06 gaps were within 0.1 eV of VASP's. Its effect on the slabs is untested. ", "warnings": ["The joined cell has rearranged, moving an atom of O in HfO₂ by 1.4 Å, and another search could end elsewhere.", "The crystals have begun to react or mix, and the values include that. These atoms have lost at least half of their shortest bonds to their own crystal, and are bonded to the other: 1 O of HfO₂ (from Hf to Ho)."]}, "run_times": ["structure search with the learned potential PET-MAD and D3 (225 atoms): 635 s on 16 vCPUs (AMD EPYC).", "r²SCAN+rVV10 potentials and edges of a bulk crystal in our DFT code (3 atoms): 7 s on 16 vCPUs (Intel Xeon).", "HSE06 band edges of a bulk crystal in our DFT code (3 atoms): 8 s on 16 vCPUs (Intel Xeon).", "r²SCAN+rVV10 relaxation of a slab in our DFT code, 3 runs (60 to 225 atoms): 68 to 1,717 s each on 16 vCPUs (AMD EPYC, Intel Xeon).", "r²SCAN+rVV10 single point of a slab in our DFT code (225 atoms): 692 s on 60 vCPUs (Intel Xeon).", "r²SCAN+rVV10 single point of a slab in our DFT code, 2 runs (60 to 165 atoms): 42 to 746 s each on 16 vCPUs (Intel Xeon)."]}